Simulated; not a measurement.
{"material": "P-3m1 Ac₂O₃(01-11) on Pnma YCuS₂(101)", "family": "junctions of semiconductors and insulators", "design": {"substrate": "YCuS2", "film": "Ac2O3", "fit": 1}, "method": "One abrupt interface between two stoichiometric slabs in vacuum, at 0 K, with the film strained to the substrate. Indices are on the axes of each space group's standard setting. Each crystal was relaxed beforehand in r²SCAN+rVV10 in VASP. The learned potential PET-MAD ranked its faces and endings, and with D3 chose the arrangement, and but for magnetic metals and some other magnets set the film's thinning and inner displacements and each slab's far face, which DFT holds as they are. r²SCAN+rVV10 in our DFT code (PAW, 480 eV, dipole correction) relaxed up to 6 Å on each side of the interface, and the same atoms of each slab alone, for up to three pairs of endings. The values are those of the pair with the highest work of separation less the cost of its two cuts, which is the potential's less what the bare slabs gain in DFT. Band edges are those of the unstrained bulk crystals in HSE06, plus any spin–orbit shift from r²SCAN in VASP, lined up by the atoms' potentials in each slab's middle, and followed to the interface along any field there.", "check_against_measurements": {"summary": "The valence offsets were compared with published measurements on 103 pairs, whatever face was measured, and the conduction offsets on 40, many of them derived from measured gaps. They were 0.91 and 0.93 eV off (root mean square). Half of the valence offsets were within 0.38 eV, but 19 missed by over 1 eV, and the worst by 3.9 eV. Sorted afterwards, those with a face that is said to be made neutral by a partly filled plane, or with a warning of a field, did no better than predicting no change, and those with a gap of over 6 eV were about 1.2 eV off. The work and the dipole are unchecked. About a fifth of the library was added after this comparison: most of its magnets, ordered alloys and semimetals, every crystal of over 24 atoms, and those with Pr, Nd or a noble gas.", "properties": {"valence offset": {"bar": "missed, with a mean error in a change of 0.92 eV, against a bar of 0.35 and 1.76 for predicting no change", "least_change_taken_as_resolved": "0.95 eV"}, "conduction offset": {"bar": "missed, with a mean error in a change of 0.70 eV, against a bar of 0.35 and 1.42 for predicting no change", "least_change_taken_as_resolved": "0.95 eV"}}}, "warnings": ["Nothing tests how far the two crystals would react in time, or whether this interface could be grown. Other faces, endings or oxygen contents can give very different values."], "caution": "Some of these results are doubtful; see the notes after them.", "substrate": {"formula": "YCuS2", "space_group": "Pnma", "lattice_lengths_A": [13.398, 3.93, 6.229], "face": "(101)", "cells_in_the_ending": 1, "outer_planes_before_relaxing": "CuS, CuS at 0.8 Å, S at 1.3 Å, Y₂ at 1.7 Å", "on_the_relaxed_bare_face": "each element's outermost atom lies at a depth of 0.0 Å for S, 0.7 Å for Cu and 1.7 Å for Y", "hse06_gap_eV": 2.65, "r2scan_rvv10_gap_without_spin_orbit_coupling_eV": 1.89, "spin_orbit_coupling_included": true, "bare_ionisation_energy_eV": 6.18, "bare_electron_affinity_eV": 3.52}, "film": {"formula": "Ac2O3", "space_group": "P-3m1", "lattice_lengths_A": [4.085, 4.085, 6.266], "face": "(01-11)", "cells_in_the_ending": 1, "outer_planes_before_relaxing": "O, AcO at 0.8 Å, Ac at 1.2 Å, O at 1.9 Å", "on_the_relaxed_bare_face": "each element's outermost atom lies at a depth of 0.0 Å for O and 0.6 Å for Ac", "note": "The lattice lengths are the unstrained crystal's, and the bare levels the strained film's.", "hse06_gap_eV": 4.88, "r2scan_rvv10_gap_without_spin_orbit_coupling_eV": 4.04, "spin_orbit_coupling_included": true, "bare_ionisation_energy_eV": 5.65, "bare_electron_affinity_eV": 0.77}, "fit": "2 cells of Ac₂O₃(01-11) on 1 of YCuS₂(101), with [2-1-10] along [010], in 58.1 Å² and 124 atoms; the film is strained by +2.7% and −3.8% in the plane and +1.6% along its normal", "values": {"valence_offset_eV": -0.91, "conduction_offset_eV": 1.32, "work_of_separation_J_per_m2": 1.23, "shortest_distance_across_A": 2.01, "interface_dipole_eV": -1.44, "alignment": "straddling (type I), with the lower conduction edge in YCuS₂ and the higher valence edge in YCuS₂"}, "standard_errors": {}, "definitions": {"valence_offset_eV": "The film's valence edge less the substrate's.", "conduction_offset_eV": "The film's conduction edge less the substrate's.", "work_of_separation_J_per_m2": "The energy to part the interface into two relaxed slabs, with the film still strained.", "shortest_distance_across_A": "The shortest distance between an atom of the substrate and one of the film.", "interface_dipole_eV": "How far joining raises the film's levels against the substrate's, from where a common vacuum level puts them."}, "search": ["the learned potential PET-MAD, with D3's dispersion, relaxed 32 placings, and has a work of separation of 1.79 J/m² for this one", "YCuS₂ ends, before relaxing and in one cell of its face, in CuS, CuS at 0.8 Å, S at 1.3 Å, Y₂ at 1.7 Å", "Ac₂O₃ ends, before relaxing and in one cell of its face, in O, AcO at 0.8 Å, Ac at 1.2 Å, O at 1.9 Å"], "other_endings": [], "bonding": "shortest distance across 2.01 Å (O–Cu, the film's atom first); contacts within 1.17 times their covalent radii and 0.7 Å of both atoms' shortest: O–Cu 3.4 per nm² at 2.01–2.09 Å, O–Y 1.7 per nm² at 2.12 Å, Ac–S 8.6 per nm² at 3.10–3.45 Å", "structure": {"cell_A": [[3.93, 0.0, 0.0], [0.0, 14.775, 0.0], [0.0, 0.0, 53.76]], "symbols": "S Cu Cu S S Y Y S S Y Y S S Cu Cu S S Cu Cu S S Y Y S S Y Y S S Cu Cu S S Cu Cu S S Y Y S S Y Y S S Cu Cu S S Cu Cu S S Y Y S S Y Y S S Cu Cu S O Ac O Ac O O Ac O Ac O O Ac O Ac O O Ac O Ac O O Ac O Ac O O Ac O Ac O O Ac O Ac O O Ac O Ac O O Ac O Ac O O Ac O Ac O O Ac O Ac O O Ac O Ac O", "substrate_atoms": 64, "positions_from_the_learned_potential_A": [[2.94, 13.54, 6.88], [2.94, 0.88, 7.52], [0.98, 9.18, 7.92], [2.95, 8.02, 7.82], [0.98, 1.75, 8.34], [0.98, 6.37, 8.93], [0.98, 13.67, 8.58], [0.98, 10.99, 9.22], [2.95, 4.8, 9.68], [2.94, 2.07, 10.27], [2.95, 9.6, 10.3], [2.94, 14.13, 10.67], [0.98, 7.76, 11.17], [2.95, 6.31, 11.41], [0.98, 0.03, 11.85], [0.98, 2.33, 12.05], [2.95, 10.79, 12.66], [2.95, 13.07, 12.77], [0.98, 6.8, 13.29], [2.95, 5.44, 13.54], [0.98, 13.76, 13.98], [0.98, 3.64, 14.38], [0.98, 11.0, 14.43], [0.98, 8.36, 14.96], [2.95, 2.14, 15.36], [2.95, 14.28, 15.89], [2.95, 6.87, 15.94], [2.95, 11.52, 16.35], [0.98, 5.07, 16.78], [2.95, 3.7, 17.03], [0.98, 12.21, 17.55], [0.98, 14.49, 17.67], [2.95, 8.16, 18.3], [2.95, 10.44, 18.42], [0.98, 4.18, 18.94], [2.95, 2.81, 19.19], [0.98, 11.13, 19.63], [0.98, 1.01, 20.03], [0.98, 8.38, 20.08], [0.98, 5.73, 20.61], [2.95, 14.29, 21.01], [2.95, 11.65, 21.54], [2.95, 4.24, 21.59], [2.95, 8.9, 21.99], [0.98, 2.44, 22.43], [2.95, 1.08, 22.68], [0.98, 9.58, 23.2], [0.98, 11.86, 23.31], [3.12, 5.54, 23.93], [3.07, 7.81, 24.0], [0.91, 1.49, 24.55], [2.87, 0.15, 24.92], [1.15, 8.49, 25.22], [0.93, 13.16, 25.67], [1.16, 5.73, 25.64], [0.71, 3.13, 26.19], [2.91, 11.75, 27.08], [3.13, 9.02, 26.94], [2.63, 1.79, 27.32], [3.19, 6.2, 27.59], [0.9, 14.62, 28.03], [2.93, 13.54, 28.63], [1.23, 6.58, 28.71], [1.18, 8.99, 28.77], [3.34, 3.26, 46.88], [1.38, 2.04, 46.33], [3.32, 14.65, 45.81], [3.34, 5.43, 45.79], [1.37, 4.23, 45.05], [1.37, 1.55, 43.98], [3.33, 0.28, 43.28], [3.34, 5.69, 43.04], [1.37, 3.73, 42.72], [3.34, 2.51, 42.05], [3.34, 14.55, 40.89], [3.34, 5.91, 40.15], [1.38, 3.94, 39.91], [3.34, 1.97, 39.66], [1.37, 0.73, 38.92], [3.34, 5.37, 37.77], [1.37, 4.13, 37.02], [3.34, 2.15, 36.78], [1.38, 0.19, 36.53], [3.34, 13.72, 35.79], [1.44, 3.62, 34.68], [3.42, 2.46, 33.91], [1.46, 0.52, 33.65], [1.45, 5.97, 33.43], [3.43, 4.7, 32.67], [3.52, 1.98, 31.54], [1.55, 0.74, 30.88], [3.17, 13.52, 30.73], [3.55, 4.18, 30.26], [1.96, 2.59, 29.27], [1.38, 10.64, 46.88], [3.34, 9.43, 46.33], [1.35, 7.26, 45.81], [1.37, 12.82, 45.79], [3.34, 11.62, 45.05], [3.34, 8.94, 43.98], [1.37, 7.67, 43.28], [1.37, 13.07, 43.04], [3.34, 11.12, 42.72], [1.37, 9.9, 42.05], [1.38, 7.16, 40.89], [1.37, 13.3, 40.15], [3.34, 11.33, 39.91], [1.38, 9.36, 39.66], [3.34, 8.11, 38.92], [1.38, 12.76, 37.77], [3.34, 11.52, 37.02], [1.38, 9.54, 36.78], [3.34, 7.57, 36.53], [1.37, 6.33, 35.79], [3.27, 11.05, 34.69], [1.31, 9.76, 33.95], [3.26, 7.92, 34.09], [3.23, 13.2, 33.43], [1.27, 12.03, 32.73], [1.25, 8.19, 32.13], [3.2, 8.04, 30.9], [1.6, 5.75, 30.54], [1.18, 11.58, 30.38], [3.16, 10.39, 31.11]], "relaxed_positions_A": [[2.94, 13.54, 6.88], [2.94, 0.88, 7.52], [0.98, 9.18, 7.92], [2.95, 8.02, 7.82], [0.98, 1.75, 8.34], [0.98, 6.37, 8.93], [0.98, 13.67, 8.58], [0.98, 10.99, 9.22], [2.95, 4.8, 9.68], [2.94, 2.07, 10.27], [2.95, 9.6, 10.3], [2.94, 14.13, 10.67], [0.98, 7.76, 11.17], [2.95, 6.31, 11.41], [0.98, 0.03, 11.85], [0.98, 2.33, 12.05], [2.95, 10.79, 12.66], [2.95, 13.07, 12.77], [0.98, 6.8, 13.29], [2.95, 5.44, 13.54], [0.98, 13.76, 13.98], [0.98, 3.64, 14.38], [0.98, 11.0, 14.43], [0.98, 8.36, 14.96], [2.95, 2.14, 15.36], [2.95, 14.28, 15.89], [2.95, 6.87, 15.94], [2.95, 11.52, 16.35], [0.98, 5.07, 16.78], [2.95, 3.7, 17.03], [0.98, 12.21, 17.55], [0.98, 14.49, 17.67], [2.95, 8.16, 18.3], [2.95, 10.44, 18.42], [0.98, 4.18, 18.94], [2.95, 2.81, 19.19], [0.98, 11.13, 19.63], [0.98, 1.01, 20.03], [0.98, 8.38, 20.08], [0.98, 5.73, 20.61], [2.95, 14.29, 21.01], [2.95, 11.65, 21.54], [2.95, 4.24, 21.59], [2.95, 8.9, 21.99], [0.98, 2.44, 22.43], [2.95, 1.08, 22.68], [0.98, 9.58, 23.2], [0.98, 11.86, 23.31], [3.14, 5.57, 23.88], [3.1, 7.82, 24.03], [0.9, 1.41, 24.54], [2.86, 0.13, 24.88], [1.16, 8.48, 25.2], [0.92, 13.15, 25.76], [1.19, 5.67, 25.65], [0.73, 3.1, 26.11], [2.9, 11.73, 27.08], [3.13, 8.99, 27.03], [2.64, 1.82, 27.4], [3.2, 6.18, 27.54], [0.89, 14.64, 28.04], [2.91, 13.54, 28.63], [1.24, 6.62, 28.63], [1.18, 9.0, 28.81], [3.31, 3.31, 47.14], [1.34, 2.1, 46.59], [3.28, 14.7, 46.07], [3.3, 5.48, 46.06], [1.34, 4.29, 45.32], [1.34, 1.6, 44.24], [3.3, 0.34, 43.55], [3.3, 5.74, 43.3], [1.34, 3.79, 42.98], [3.3, 2.57, 42.31], [3.31, 14.6, 41.16], [3.3, 5.97, 40.41], [1.34, 3.99, 40.17], [3.3, 2.02, 39.92], [1.34, 0.78, 39.19], [3.31, 5.43, 38.03], [1.34, 4.18, 37.29], [3.31, 2.21, 37.04], [1.34, 0.24, 36.79], [3.3, 13.77, 36.06], [1.39, 3.67, 34.84], [3.36, 2.51, 34.06], [1.44, 0.53, 33.64], [1.38, 6.04, 33.7], [3.35, 4.78, 32.75], [3.5, 2.03, 31.62], [1.52, 0.74, 30.99], [3.15, 13.55, 30.71], [3.49, 4.24, 30.38], [1.98, 2.59, 29.25], [1.34, 10.7, 47.14], [3.31, 9.48, 46.59], [1.32, 7.31, 46.07], [1.34, 12.87, 46.06], [3.3, 11.67, 45.32], [3.3, 8.99, 44.24], [1.33, 7.72, 43.55], [1.34, 13.13, 43.3], [3.3, 11.17, 42.98], [1.34, 9.95, 42.31], [1.34, 7.21, 41.16], [1.34, 13.35, 40.41], [3.31, 11.38, 40.17], [1.34, 9.41, 39.92], [3.3, 8.17, 39.19], [1.34, 12.81, 38.03], [3.3, 11.57, 37.29], [1.34, 9.59, 37.04], [3.3, 7.63, 36.79], [1.34, 6.38, 36.06], [3.26, 11.09, 34.87], [1.3, 9.79, 34.13], [3.26, 7.87, 34.26], [3.24, 13.24, 33.65], [1.27, 12.09, 32.85], [1.25, 8.22, 32.24], [3.2, 8.0, 31.04], [1.51, 5.8, 30.44], [1.18, 11.61, 30.52], [3.16, 10.39, 31.19]], "largest_force_eV_per_A": 0.06}, "notes_on_the_results": {"warnings": ["The slab of Ac₂O₃ carries a field, by which its levels are put 0.16 eV lower at the interface than in its middle. The values are less sure for that.", "The joined cell has rearranged, moving an atom of O in Ac₂O₃ by 1.4 Å, and another search could end elsewhere."]}, "run_times": ["structure search with the learned potential PET-MAD and D3 (124 atoms): 190 s on 16 vCPUs (AMD EPYC).", "r²SCAN+rVV10 potentials and edges of a bulk crystal in our DFT code (16 atoms): 5 s on 16 vCPUs (AMD EPYC).", "HSE06 band edges of a bulk crystal in our DFT code (16 atoms): 10 s on 16 vCPUs (AMD EPYC).", "r²SCAN+rVV10 potentials and edges of a bulk crystal in our DFT code (5 atoms): 3 s on 16 vCPUs (AMD EPYC).", "HSE06 band edges of a bulk crystal in our DFT code (5 atoms): 62 s on 16 vCPUs (AMD EPYC).", "r²SCAN+rVV10 relaxation of a slab in our DFT code, 3 runs (60 to 124 atoms): 632 to 5,981 s each on 16 vCPUs (Intel Xeon).", "r²SCAN+rVV10 single point of a slab in our DFT code, 2 runs (60 to 124 atoms): 190 to 3,496 s each on 16 vCPUs (Intel Xeon).", "r²SCAN+rVV10 relaxation of a slab in our DFT code (64 atoms): 90 s on 16 vCPUs (Intel Xeon).", "r²SCAN+rVV10 single point of a slab in our DFT code (64 atoms): 76 s on 16 vCPUs (Intel Xeon)."]}